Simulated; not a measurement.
{"series": "OH replaced by X (1.7 per nm²), on a rearranged form of amorphous InGaZnO₄ with OH", "what_changes": "the halogen X", "about": "These values are gathered from the members' own records, and the series may have further members that aren't given here. A pair of members is compared in the methods that have both. The methods disagree on it if two put it in opposite orders, each by more than any stated margin, and it's otherwise too close to tell if one is within that margin. Signs are counted likewise. A percentage is null where the mean size is within the margin. Agreement between methods doesn't show that they're right.", "quantities": [{"quantity": "the mean energy of OH(surface) + HX(g) → X(surface) + H₂O(g), in eV", "methods_and_checks": ["r²SCAN+rVV10, on the lowest structures that a search on learned potentials and DFT's relaxations found. A mean or a change counts from the starting surface. RPBE, rev-vdW-DF2 and HSE06 are single points on the r²SCAN+rVV10 structures and lattice, and of those only rev-vdW-DF2 has dispersion. The cell keeps the untreated lattice, so a modified layer can be strained. Energies have no zero-point, thermal or spin–orbit terms, and none is a barrier. These values haven't been checked against measurements. The starting surface is a rearranged form, which a search with nothing added found below the surface as it was first made."], "members": [{"member": "F", "note": "The added atoms lie on the surface, and break none of its back bonds.", "r²SCAN+rVV10": -0.34, "RPBE": -0.52, "rev-vdW-DF2": -0.37, "HSE06": -0.42}, {"member": "Cl", "note": "The added atoms lie on the surface, and break none of its back bonds.", "r²SCAN+rVV10": -0.79, "RPBE": -0.77, "rev-vdW-DF2": -0.79, "HSE06": -0.81}, {"member": "Br", "note": "The added atoms lie on the surface, and break none of its back bonds.", "r²SCAN+rVV10": -0.95, "RPBE": -0.86, "rev-vdW-DF2": -0.93, "HSE06": -0.94}], "agreement": {"margin": 0.03, "all methods": {"on_each_member's_sign": {"agree": 3, "disagree": 0}, "on_each_pair's_order": {"agree": 3, "disagree": 0}}, "RPBE against r²SCAN+rVV10": {"on_each_member's_sign": {"agree": 3, "disagree": 0}, "on_each_pair's_order": {"agree": 3, "disagree": 0}, "mean_difference": -0.0233, "mean_absolute_difference_as_percent_of_the_mean_size": 13.9, "mean_absolute_difference_in_changes_between_members_as_percent_of_their_mean_size": 44.3}, "rev-vdW-DF2 against r²SCAN+rVV10": {"on_each_member's_sign": {"agree": 3, "disagree": 0}, "on_each_pair's_order": {"agree": 3, "disagree": 0}, "mean_difference": -0.00333, "mean_absolute_difference_as_percent_of_the_mean_size": 2.4, "mean_absolute_difference_in_changes_between_members_as_percent_of_their_mean_size": 8.2}, "HSE06 against r²SCAN+rVV10": {"on_each_member's_sign": {"agree": 3, "disagree": 0}, "on_each_pair's_order": {"agree": 3, "disagree": 0}, "mean_difference": -0.03, "mean_absolute_difference_as_percent_of_the_mean_size": 5.3, "mean_absolute_difference_in_changes_between_members_as_percent_of_their_mean_size": 14.8}}}, {"quantity": "the rise of the vacuum level over the slab's inside, in eV", "methods_and_checks": ["r²SCAN+rVV10, on the lowest structures that a search on learned potentials and DFT's relaxations found. A mean or a change counts from the starting surface. RPBE, rev-vdW-DF2 and HSE06 are single points on the r²SCAN+rVV10 structures and lattice, and of those only rev-vdW-DF2 has dispersion. The cell keeps the untreated lattice, so a modified layer can be strained. Energies have no zero-point, thermal or spin–orbit terms, and none is a barrier. These values haven't been checked against measurements. The starting surface is a rearranged form, which a search with nothing added found below the surface as it was first made."], "members": [{"member": "F", "r²SCAN+rVV10": 0.53, "RPBE": 0.51, "rev-vdW-DF2": 0.52, "HSE06": 0.55}, {"member": "Cl", "r²SCAN+rVV10": 0.64, "RPBE": 0.63, "rev-vdW-DF2": 0.61, "HSE06": 0.65}, {"member": "Br", "r²SCAN+rVV10": 0.64, "RPBE": 0.62, "rev-vdW-DF2": 0.6, "HSE06": 0.65}], "agreement": {"margin": 0.03, "all methods": {"on_each_member's_sign": {"agree": 3, "disagree": 0}, "on_each_pair's_order": {"agree": 2, "disagree": 0, "too_close_to_tell": 1}}, "RPBE against r²SCAN+rVV10": {"on_each_member's_sign": {"agree": 3, "disagree": 0}, "on_each_pair's_order": {"agree": 2, "disagree": 0, "too_close_to_tell": 1}, "mean_difference": -0.0167, "mean_absolute_difference_as_percent_of_the_mean_size": 2.8, "mean_absolute_difference_in_changes_between_members_as_percent_of_their_mean_size": 9.1}, "rev-vdW-DF2 against r²SCAN+rVV10": {"on_each_member's_sign": {"agree": 3, "disagree": 0}, "on_each_pair's_order": {"agree": 2, "disagree": 0, "too_close_to_tell": 1}, "mean_difference": -0.0267, "mean_absolute_difference_as_percent_of_the_mean_size": 4.4, "mean_absolute_difference_in_changes_between_members_as_percent_of_their_mean_size": 27.3}, "HSE06 against r²SCAN+rVV10": {"on_each_member's_sign": {"agree": 3, "disagree": 0}, "on_each_pair's_order": {"agree": 2, "disagree": 0, "too_close_to_tell": 1}, "mean_difference": 0.0133, "mean_absolute_difference_as_percent_of_the_mean_size": 2.2, "mean_absolute_difference_in_changes_between_members_as_percent_of_their_mean_size": 9.1}}}, {"quantity": "the energy to take off ZnX₂(g), in eV", "methods_and_checks": ["r²SCAN+rVV10. Each value is one local removal from the lowest structure that a search found, with ligands from within 5 Å. What stays behind was only relaxed, so a value is an upper bound, and can jump by several eV between members with the atom that was within reach and how well its hole heals. All the methods share those structures, so their agreement doesn't make such a jump a trend in etching. None has been checked against a measurement. RPBE, rev-vdW-DF2 and HSE06 are single points on the r²SCAN+rVV10 structures and lattice, and of those only rev-vdW-DF2 has dispersion. The cell keeps the untreated lattice, so a modified layer can be strained. Energies have no zero-point, thermal or spin–orbit terms, and none is a barrier."], "members": [{"member": "F", "note": "Bonds cut: 4 Zn–O, 1 Ga–F and 1 In–F. It had none of its 2 ligands, and took 2 from other atoms. With the rest in its lowest known form it would be 3.98 eV in r²SCAN+rVV10.", "r²SCAN+rVV10": 4.94, "RPBE": 3.37, "rev-vdW-DF2": 4.3, "HSE06": 4.26}, {"member": "Cl", "note": "Bonds cut: 4 Zn–O, 1 Ga–Cl and 1 In–Cl. It had none of its 2 ligands, and took 2 from other atoms. With the rest in its lowest known form it would be 3.56 eV in r²SCAN+rVV10.", "r²SCAN+rVV10": 4.57, "RPBE": 2.83, "rev-vdW-DF2": 4.07, "HSE06": 3.66}, {"member": "Br", "note": "Bonds cut: 4 Zn–O, 1 In–Br and 1 Ga–Br. It had none of its 2 ligands, and took 2 from other atoms. With the rest in its lowest known form it would be 3.54 eV in r²SCAN+rVV10.", "r²SCAN+rVV10": 4.68, "RPBE": 2.68, "rev-vdW-DF2": 4.05, "HSE06": 3.74}], "agreement": {"margin": 0.03, "all methods": {"on_each_member's_sign": {"agree": 3, "disagree": 0}, "on_each_pair's_order": {"agree": 2, "disagree": 1}}, "RPBE against r²SCAN+rVV10": {"on_each_member's_sign": {"agree": 3, "disagree": 0}, "on_each_pair's_order": {"agree": 2, "disagree": 1}, "mean_difference": -1.77, "mean_absolute_difference_as_percent_of_the_mean_size": 37.4, "mean_absolute_difference_in_changes_between_members_as_percent_of_their_mean_size": 116.2}, "rev-vdW-DF2 against r²SCAN+rVV10": {"on_each_member's_sign": {"agree": 3, "disagree": 0}, "on_each_pair's_order": {"agree": 2, "disagree": 0, "too_close_to_tell": 1}, "mean_difference": -0.59, "mean_absolute_difference_as_percent_of_the_mean_size": 12.5, "mean_absolute_difference_in_changes_between_members_as_percent_of_their_mean_size": 37.8}, "HSE06 against r²SCAN+rVV10": {"on_each_member's_sign": {"agree": 3, "disagree": 0}, "on_each_pair's_order": {"agree": 3, "disagree": 0}, "mean_difference": -0.843, "mean_absolute_difference_as_percent_of_the_mean_size": 17.8, "mean_absolute_difference_in_changes_between_members_as_percent_of_their_mean_size": 70.3}}}]}